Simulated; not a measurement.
{"material": "P6₃/mcm Zr₅Al₃C(0001) on Fm-3m Na₂Se(111)", "family": "metals on semiconductors and insulators", "design": {"substrate": "Na2Se", "film": "Zr5Al3C", "fit": 1}, "method": "One abrupt interface between two stoichiometric slabs in vacuum, at 0 K, with the film strained to the substrate. Indices are on the axes of each space group's standard setting. Each crystal was relaxed beforehand in r²SCAN+rVV10 in VASP. The learned potential PET-MAD ranked its faces and endings, and with D3 chose the arrangement, and but for magnetic metals and some other magnets set the film's thinning and inner displacements and each slab's far face, which DFT holds as they are. r²SCAN+rVV10 in our DFT code (PAW, 480 eV, dipole correction) relaxed up to 6 Å on each side of the interface, and the same atoms of each slab alone, for up to three pairs of endings. The values are those of the pair with the highest work of separation less the cost of its two cuts, which is the potential's less what the bare slabs gain in DFT. That pair's bare film is then compared, by its shape, with a table, made once beforehand, of the substrates that this library's calculations relaxed for the same cut of its face. Here the most like of them lies clearly above the lowest in a cell that tiles this one, of those with no more paired anions. So the film is also started from that lowest slab, strained to fit, and relaxed and run in the same way as the search's. It ends 0.59 J/m² lower, so the work of separation, the film's bare levels and the dipole are that film's. Band edges are those of the unstrained bulk crystals in HSE06, plus any spin–orbit shift, lined up by the atoms' potentials in each slab's middle, and followed to the interface along any field there. The spin–orbit shifts of Na₂Se are from r²SCAN in VASP.", "check_against_measurements": {"summary": "The barriers were compared with published measurements on 249 pairs, whatever face was measured and with a pair's two barriers related by its measured gap, and were 0.45 eV off for electrons and 0.53 for holes (root mean square), with the largest misses on wide gaps. Their differences between two substrates under one metal beat predicting none, though for electrons only narrowly without the gaps of over 5 eV, but those between two metals on one substrate didn't: they were 0.44 eV off against 0.38, though 70% of those measured at 0.2 eV or more had the right sign. The works were compared with those of 62 pairs, mostly from liquid drops on ceramics or glass and then raised by 28% (the median by which the solid metals' calculated surface energies exceed their liquids' measured surface tensions), and were 0.76 J/m² too high on average, most of all on nitrides, SiC and diamond, and their differences were worse than predicting none (1.04 against 0.54 J/m²). The dipole is unchecked. Where two metals' barriers were calculated to differ by 0.65 eV or more, the measured difference was typically a third of that, so a ranking of metals is the calculation's, and may not hold in real contacts. The 25 electron barriers that were calculated at 0.6 eV or less, with 1.5 eV or more for holes, were 0.5 eV too low on average. About a fifth of the library was added after this comparison: most of its magnets, ordered alloys and semimetals, every crystal of over 24 atoms, and those with Pr, Nd or a noble gas. Eleven electron barriers with those metals, seven of them Cr's, were then 0.77 eV off, or 0.43 without Cr on BN, which was 2.2 eV too low. Three more were stopped unfinished.", "properties": {"electron barrier": {"bar": "missed, with an error in a change of substrate of 0.63 eV, against a bar of 0.40 and 1.31 for predicting no change", "least_change_taken_as_resolved": "0.65 eV"}, "hole barrier": {"bar": "missed, with an error in a change of substrate of 0.80 eV, against a bar of 0.40 and 1.71 for predicting no change", "least_change_taken_as_resolved": "0.8 eV"}}, "failed": {"a barrier's change between two metals on one substrate": "an error of 0.44 eV, against a bar of 0.40 and 0.38 for predicting no change", "work of separation": "an error in a change of 1.04 J/m², against a bar of 0.45 and 0.54 for predicting no change"}}, "known_limit": "Against measurements of liquid metals on crystals with a gap, this method's works of separation did worse than predicting no change. They are those of ideal, clean faces, and can be many times the measured ones, above all on diamond, SiC and nitrides. Our DFT code often warns that a k-mesh, which is shifted off Γ, lacks the crystal's symmetry. For 107 bulk crystals with that warning, the HSE06 gaps were within 0.1 eV of VASP's. Its effect on the slabs is untested.", "warnings": ["Nothing tests how far the two crystals would react in time, or whether this interface could be grown. Other faces, endings or oxygen contents can give very different values."], "caution": "Some of these results are doubtful; see the notes after them.", "substrate": {"formula": "Na2Se", "space_group": "Fm-3m", "lattice_lengths_A": [6.736, 6.736, 6.736], "face": "(111)", "cells_in_the_ending": 1, "outer_planes_before_relaxing": "Na, Se at 1.0 Å, Na at 1.9 Å", "on_the_relaxed_bare_face": "each element's outermost atom lies at a depth of 0.0 Å for Na and 0.8 Å for Se", "hse06_gap_eV": 2.95, "r2scan_rvv10_gap_without_spin_orbit_coupling_eV": 2.66, "spin_orbit_coupling_included": true, "bare_ionisation_energy_eV": 4.53, "bare_electron_affinity_eV": 1.59}, "film": {"formula": "Zr5Al3C", "space_group": "P6_3/mcm", "lattice_lengths_A": [8.297, 8.297, 5.617], "face": "(0001)", "cells_in_the_ending": 1, "outer_planes_before_relaxing": "Zr₂C, Zr₃Al₃ at 1.4 Å, Zr₂C at 2.8 Å", "on_the_relaxed_bare_face": "each element's outermost atom lies at a depth of 0.0 Å for Zr, 0.4 Å for C and 1.1 Å for Al", "note": "The lattice lengths are the unstrained crystal's, and the bare levels the strained film's.", "bare_work_function_eV": 3.21}, "fit": "1 cell of Zr₅Al₃C(0001) on 3 of Na₂Se(111), with [11-20] along [1-21], in 58.9 Å² and 90 atoms; the film is strained by −0.6% and −0.6% in the plane and +0.8% along its normal", "values": {"electron_barrier_eV": 0.42, "hole_barrier_eV": 2.53, "work_of_separation_J_per_m2": 0.57, "shortest_distance_across_A": 2.68, "interface_dipole_eV": 1.2}, "standard_errors": {"electron_barrier_eV": 0.01, "hole_barrier_eV": 0.01, "work_of_separation_J_per_m2": 0.19, "shortest_distance_across_A": 0.15, "interface_dipole_eV": 0.52}, "definitions": {"electron_barrier_eV": "The substrate's conduction edge less the Fermi level.", "hole_barrier_eV": "The Fermi level less the substrate's valence edge.", "work_of_separation_J_per_m2": "The energy to part the interface into two relaxed slabs, with the film still strained.", "shortest_distance_across_A": "The shortest distance between an atom of the substrate and one of the film.", "interface_dipole_eV": "How far joining raises the film's levels against the substrate's, from where a common vacuum level puts them.", "standard_errors": "Rough allowances for tied endings or joined cells, a field in a slab, charge in r²SCAN's bands or a semimetal's gap on the k-mesh. They aren't statistical, and leave out the method's own error."}, "search": ["the learned potential PET-MAD, with D3's dispersion, relaxed 32 placings of 2 pairs of endings, and has a work of separation of 1.30 J/m² for this one, against its own bare slabs", "Na₂Se ends, before relaxing and in one cell of its face, in Na, Se at 1.0 Å, Na at 1.9 Å", "Zr₅Al₃C ends, before relaxing and in one cell of its face, in Zr₂C, Zr₃Al₃ at 1.4 Å, Zr₂C at 2.8 Å"], "other_endings": ["with Zr₅Al₃C ending in Zr₃Al₃, Zr₂C at 1.4 Å, Zr₃Al₃ at 2.8 Å, the search's own cells rank 0.21 J/m² behind in the same DFT, and that pair was taken no further", "another pair of endings ties with the first, in this ranking or in the potential's alone, so its values could have come first"], "bonding": "shortest distance across 2.68 Å (Zr–Se, the film's atom first); contacts within 1.17 times their covalent radii and 0.7 Å of both atoms' shortest: Zr–Se 3.4 per nm² at 2.68 Å, Al–Na 5.1 per nm² at 3.15–3.17 Å, Zr–Na 6.8 per nm² at 3.37–3.38 Å", "structure": {"cell_A": [[0.0, 8.249, 0.0], [-7.144, -4.125, 0.0], [0.0, 0.0, 46.08]], "symbols": "Na Se Na Na Se Na Na Se Na Na Se Na Na Se Na Na Se Na Na Se Na Na Se Na Na Se Na Na Se Na Na Se Na Na Se Na Na Se Na Na Se Na Na Se Na Zr Zr Zr Al Al Al Zr Zr C Zr Zr Zr Al Al Al Zr Zr C Zr Zr Zr Al Al Al Zr Zr C Zr Zr Zr Al Al Al Zr Zr C Zr Zr Zr Al Al Al Zr Zr C", "substrate_atoms": 45, "positions_from_the_learned_potential_A": [[-2.38, 1.38, 7.05], [-4.76, 2.75, 7.92], [-4.75, 0.01, 8.94], [-4.77, 2.75, 10.87], [-4.76, -0.0, 11.84], [-2.38, 1.37, 12.81], [-4.76, -0.0, 14.76], [-2.38, 1.37, 15.73], [-4.76, 2.75, 16.7], [-2.38, 1.37, 18.65], [-4.76, 2.75, 19.62], [-4.76, 0.0, 20.53], [-4.77, 2.75, 22.5], [-4.77, 0.0, 23.61], [-2.4, 1.75, 24.64], [-4.76, 5.5, 7.05], [-7.14, -1.37, 7.92], [-7.13, -4.12, 8.94], [-0.01, 2.75, 10.87], [0.0, 0.0, 11.84], [-4.76, -2.75, 12.81], [0.0, 0.0, 14.76], [-4.76, -2.75, 15.73], [-7.14, -1.37, 16.7], [-4.76, -2.75, 18.65], [-0.0, 2.75, 19.62], [-0.0, 0.0, 20.53], [-7.14, -1.39, 22.51], [-0.01, 8.24, 23.61], [-4.41, 5.28, 24.68], [-7.14, 1.38, 7.05], [-2.37, 6.88, 7.92], [-2.37, 4.13, 8.94], [-2.39, -1.38, 10.87], [-2.38, 4.12, 11.84], [-7.14, 1.37, 12.81], [-2.38, 4.12, 14.76], [0.0, 5.5, 15.73], [-2.38, -1.37, 16.7], [0.0, 5.5, 18.65], [-2.38, -1.37, 19.62], [-2.38, 4.13, 20.44], [-2.39, -1.37, 22.51], [-2.38, 4.12, 23.2], [-0.32, 5.33, 24.62], [-0.78, 3.18, 38.89], [-2.42, 6.02, 38.89], [-4.06, 3.18, 38.89], [-5.27, -2.48, 39.02], [-2.42, 0.84, 39.03], [-6.71, 1.65, 39.03], [-0.04, 0.0, 37.85], [-4.8, 0.0, 37.86], [-2.42, 4.13, 37.73], [-4.02, 5.05, 36.2], [-2.42, 2.27, 36.2], [-0.81, 5.05, 36.2], [-6.64, -1.69, 36.35], [-2.42, -0.75, 36.34], [-5.34, 2.44, 36.35], [-4.8, 0.0, 34.83], [-0.03, -0.0, 34.84], [-2.42, 4.12, 34.83], [-0.81, 3.2, 33.4], [-2.42, 5.97, 33.4], [-4.01, 3.2, 33.4], [-5.29, -2.47, 33.4], [-2.41, 0.81, 33.4], [-6.69, 1.66, 33.4], [-0.04, 0.0, 31.98], [-4.8, 0.0, 31.99], [-2.42, 4.13, 31.99], [-4.02, 5.06, 30.58], [-2.41, 2.27, 30.57], [-0.8, 5.05, 30.57], [-6.68, -1.66, 30.61], [-2.42, -0.81, 30.62], [-5.28, 2.47, 30.63], [-4.8, 0.01, 29.16], [-0.03, -0.01, 29.16], [-2.41, 4.13, 28.99], [-0.64, 3.1, 27.85], [-2.41, 6.19, 27.86], [-4.2, 3.09, 27.86], [-5.29, -2.46, 27.71], [-2.41, 0.81, 27.69], [-6.69, 1.66, 27.68], [-0.02, 0.01, 26.3], [-4.79, -0.0, 26.3], [-2.42, 4.13, 27.44]], "relaxed_positions_A": [[-2.38, 1.38, 7.05], [-4.76, 2.75, 7.92], [-4.75, 0.01, 8.94], [-4.77, 2.75, 10.87], [-4.76, 0.0, 11.84], [-2.38, 1.37, 12.81], [-4.76, 0.0, 14.76], [-2.38, 1.37, 15.73], [-4.76, 2.75, 16.7], [-2.38, 1.37, 18.65], [-4.76, 2.75, 19.62], [-4.77, 0.0, 20.58], [-4.79, 2.74, 22.57], [-4.78, 0.01, 23.59], [-2.4, 1.82, 24.72], [-4.76, 5.5, 7.05], [-7.14, -1.37, 7.92], [-7.13, -4.12, 8.94], [-0.01, 2.75, 10.87], [0.0, 0.0, 11.84], [-4.76, -2.75, 12.81], [0.0, 0.0, 14.76], [-4.76, -2.75, 15.73], [-7.14, -1.37, 16.7], [-4.76, -2.75, 18.65], [0.0, 2.75, 19.62], [-0.0, -0.0, 20.58], [-7.12, -1.39, 22.57], [-0.01, 8.25, 23.59], [-4.36, 5.26, 24.75], [-7.14, 1.38, 7.05], [-2.37, 6.88, 7.92], [-2.37, 4.13, 8.94], [-2.39, -1.38, 10.87], [-2.38, 4.12, 11.84], [-7.14, 1.37, 12.81], [-2.38, 4.12, 14.76], [0.0, 5.5, 15.73], [-2.38, -1.37, 16.7], [0.0, 5.5, 18.65], [-2.38, -1.37, 19.62], [-2.38, 4.12, 20.46], [-2.4, -1.35, 22.57], [-2.38, 4.12, 23.19], [-0.38, 5.29, 24.69], [-0.77, 3.18, 38.95], [-2.41, 6.03, 38.95], [-4.06, 3.18, 38.95], [-5.26, -2.48, 39.09], [-2.41, 0.84, 39.1], [-6.71, 1.65, 39.09], [-0.03, 0.0, 37.91], [-4.79, 0.0, 37.92], [-2.41, 4.13, 37.79], [-4.01, 5.05, 36.26], [-2.41, 2.28, 36.27], [-0.81, 5.05, 36.26], [-6.63, -1.68, 36.41], [-2.41, -0.75, 36.41], [-5.33, 2.44, 36.41], [-4.79, 0.0, 34.89], [-0.03, 0.0, 34.9], [-2.41, 4.13, 34.89], [-0.81, 3.21, 33.46], [-2.42, 5.97, 33.46], [-4.01, 3.2, 33.46], [-5.28, -2.47, 33.46], [-2.4, 0.82, 33.47], [-6.69, 1.66, 33.46], [-0.03, 0.0, 32.04], [-4.79, 0.0, 32.05], [-2.41, 4.13, 32.05], [-4.03, 5.06, 30.65], [-2.41, 2.26, 30.65], [-0.8, 5.06, 30.65], [-6.67, -1.66, 30.66], [-2.42, -0.8, 30.67], [-5.29, 2.48, 30.68], [-4.79, 0.02, 29.2], [-0.03, -0.02, 29.2], [-2.4, 4.12, 29.09], [-0.62, 3.09, 27.97], [-2.4, 6.18, 27.96], [-4.18, 3.09, 27.96], [-5.28, -2.47, 27.71], [-2.4, 0.79, 27.71], [-6.67, 1.66, 27.68], [-0.03, -0.0, 26.27], [-4.78, -0.0, 26.27], [-2.4, 4.12, 27.55]], "largest_force_eV_per_A": 0.021}, "notes_on_the_results": {"warnings": ["Alone, the slab of Zr₅Al₃C has rearranged, moving an atom of C by 2.4 Å. Its bare levels are that slab's, and the work is measured against it.", "The joined cell is the search's own, and wasn't started again from the lower bare film, so it may not be the lowest. A lower one would have a higher work, and could have another line-up and dipole.", "The comparison with measurements had each search's own bare slabs and joined cell, so it doesn't test a work that is found this way."]}, "run_times": ["structure search with the learned potential PET-MAD and D3 (90 atoms): 151 s on 16 vCPUs (AMD EPYC).", "r²SCAN+rVV10 potentials and edges of a bulk crystal in our DFT code (3 atoms): 4 s on 16 vCPUs (AMD EPYC).", "HSE06 band edges of a bulk crystal in our DFT code (3 atoms): 5 s on 16 vCPUs (AMD EPYC).", "r²SCAN+rVV10 relaxation of a slab in our DFT code, 5 runs (45 to 90 atoms): 29 to 121 s each on 16 vCPUs (AMD EPYC, Intel Xeon).", "r²SCAN+rVV10 single point of a slab in our DFT code, 5 runs (45 to 90 atoms): 62 to 295 s each on 16 vCPUs (AMD EPYC).", "r²SCAN+rVV10 relaxation of the film that starts from the table's slab in our DFT code (45 atoms): 34 s on 16 vCPUs (Intel Xeon).", "r²SCAN+rVV10 single point of the film that starts from the table's slab in our DFT code (45 atoms): 114 s on 16 vCPUs (Intel Xeon).", "HSE06 band edges of Na₂Se, at listed points and over the zone, in our DFT code (3 atoms): 10 s on 16 vCPUs (AMD EPYC)."]}